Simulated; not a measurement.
{"material": "P-62m Pd₂Si(11-21) on P4₂/mnm SnO₂(101)", "family": "metals on semiconductors and insulators", "design": {"substrate": "SnO2", "film": "Pd2Si", "fit": 1}, "method": "One abrupt interface between two stoichiometric slabs in vacuum, at 0 K, with the film strained to the substrate. Indices are on the axes of each space group's standard setting. Each crystal was relaxed beforehand in r²SCAN+rVV10 in VASP. The learned potential PET-MAD ranked its faces and endings, and with D3 chose the arrangement, and but for magnetic metals and some other magnets set the film's thinning and inner displacements and each slab's far face, which DFT holds as they are. r²SCAN+rVV10 in our DFT code (PAW, 480 eV, dipole correction) relaxed up to 6 Å on each side of the interface, and the same atoms of each slab alone, for up to three pairs of endings. The values are those of the pair with the highest work of separation less the cost of its two cuts, which is the potential's less what the bare slabs gain in DFT. Band edges are those of the unstrained bulk crystals in HSE06, plus any spin–orbit shift from r²SCAN in VASP, lined up by the atoms' potentials in each slab's middle, and followed to the interface along any field there.", "check_against_measurements": {"summary": "The barriers were compared with published measurements on 249 pairs, whatever face was measured and with a pair's two barriers related by its measured gap, and were 0.45 eV off for electrons and 0.53 for holes (root mean square), with the largest misses on wide gaps. Their differences between two substrates under one metal beat predicting none, though for electrons only narrowly without the gaps of over 5 eV, but those between two metals on one substrate didn't: they were 0.44 eV off against 0.38, though 70% of those measured at 0.2 eV or more had the right sign. The works were compared with those of 62 pairs, mostly from liquid drops on ceramics or glass and then raised by 28% (the median by which the solid metals' calculated surface energies exceed their liquids' measured surface tensions), and were 0.76 J/m² too high on average, most of all on nitrides, SiC and diamond, and their differences were worse than predicting none (1.04 against 0.54 J/m²). The dipole is unchecked. Where two metals' barriers were calculated to differ by 0.65 eV or more, the measured difference was typically a third of that, so a ranking of metals is the calculation's, and may not hold in real contacts. The 25 electron barriers that were calculated at 0.6 eV or less, with 1.5 eV or more for holes, were 0.5 eV too low on average. About a fifth of the library was added after this comparison: most of its magnets, ordered alloys and semimetals, every crystal of over 24 atoms, and those with Pr, Nd or a noble gas. Eleven electron barriers with those metals, seven of them Cr's, were then 0.77 eV off, or 0.43 without Cr on BN, which was 2.2 eV too low. Three more were stopped unfinished.", "properties": {"electron barrier": {"bar": "missed, with an error in a change of substrate of 0.63 eV, against a bar of 0.40 and 1.31 for predicting no change", "least_change_taken_as_resolved": "0.65 eV"}, "hole barrier": {"bar": "missed, with an error in a change of substrate of 0.80 eV, against a bar of 0.40 and 1.71 for predicting no change", "least_change_taken_as_resolved": "0.8 eV"}}, "failed": {"a barrier's change between two metals on one substrate": "an error of 0.44 eV, against a bar of 0.40 and 0.38 for predicting no change", "work of separation": "an error in a change of 1.04 J/m², against a bar of 0.45 and 0.54 for predicting no change"}}, "known_limit": "Against measurements of liquid metals on crystals with a gap, this method's works of separation did worse than predicting no change. They are those of ideal, clean faces, and can be many times the measured ones, above all on diamond, SiC and nitrides.", "warnings": ["Nothing tests how far the two crystals would react in time, or whether this interface could be grown. Other faces, endings or oxygen contents can give very different values."], "caution": "Some of these results are doubtful; see the notes after them.", "substrate": {"formula": "SnO2", "space_group": "P4_2/mnm", "lattice_lengths_A": [4.752, 4.752, 3.205], "face": "(101)", "cells_in_the_ending": 1, "outer_planes_before_relaxing": "O₂, Sn₂ at 0.8 Å, O₂ at 1.6 Å, O₂ at 2.7 Å", "on_the_relaxed_bare_face": "each element's outermost atom lies at a depth of 0.0 Å for O and 0.9 Å for Sn", "hse06_gap_eV": 2.85, "r2scan_rvv10_gap_without_spin_orbit_coupling_eV": 1.75, "spin_orbit_coupling_included": true, "bare_ionisation_energy_eV": 8.7, "bare_electron_affinity_eV": 5.85}, "film": {"formula": "Pd2Si", "space_group": "P-62m", "lattice_lengths_A": [6.466, 6.466, 3.492], "face": "(11-21)", "cells_in_the_ending": 1, "outer_planes_before_relaxing": "Pd₂Si₂, Pd₃ at 0.6 Å, PdSi at 1.2 Å, Pd₂Si₂ at 2.5 Å", "on_the_relaxed_bare_face": "each element's outermost atom lies at a depth of 0.0 Å for Si and 0.0 Å for Pd", "note": "The lattice lengths are the unstrained crystal's, and the bare levels the strained film's.", "bare_work_function_eV": 5.07}, "fit": "1 cell of Pd₂Si(11-21) on 2 of SnO₂(101), with [2-1-1-3] along [1-1-1], in 54.5 Å² and 129 atoms; the film is strained by +2.4% and −0.1% in the plane and −1.1% along its normal", "values": {"electron_barrier_eV": 0.03, "hole_barrier_eV": 2.82, "work_of_separation_J_per_m2": 2.08, "shortest_distance_across_A": 1.69, "interface_dipole_eV": -0.8}, "standard_errors": {"electron_barrier_eV": 0.2, "hole_barrier_eV": 0.2, "interface_dipole_eV": 0.2}, "definitions": {"electron_barrier_eV": "The substrate's conduction edge less the Fermi level.", "hole_barrier_eV": "The Fermi level less the substrate's valence edge.", "work_of_separation_J_per_m2": "The energy to part the interface into two relaxed slabs, with the film still strained.", "shortest_distance_across_A": "The shortest distance between an atom of the substrate and one of the film.", "interface_dipole_eV": "How far joining raises the film's levels against the substrate's, from where a common vacuum level puts them.", "standard_errors": "Rough allowances for tied endings, a field in a slab, charge in r²SCAN's bands or a semimetal's gap on the k-mesh. They aren't statistical, and leave out the method's own error."}, "search": ["the learned potential PET-MAD, with D3's dispersion, relaxed 32 placings, and has a work of separation of 2.13 J/m² for this one", "SnO₂ ends, before relaxing and in one cell of its face, in O₂, Sn₂ at 0.8 Å, O₂ at 1.6 Å, O₂ at 2.7 Å", "Pd₂Si ends, before relaxing and in one cell of its face, in Pd₂Si₂, Pd₃ at 0.6 Å, PdSi at 1.2 Å, Pd₂Si₂ at 2.5 Å"], "other_endings": [], "bonding": "shortest distance across 1.69 Å (Si–O, the film's atom first); contacts within 1.17 times their covalent radii and 0.7 Å of both atoms' shortest: Si–O 3.7 per nm² at 1.69–1.71 Å, Pd–O 3.7 per nm² at 2.16–2.18 Å, Pd–Sn 5.5 per nm² at 2.76–2.91 Å", "structure": {"cell_A": [[4.752, 5.732, 0.0], [-4.752, 5.732, 0.0], [0.0, 0.0, 43.2]], "symbols": "O O Sn Sn O O O O Sn Sn O O O O Sn Sn O O O O Sn Sn O O O O Sn Sn O O O O Sn Sn O O O O Sn Sn O O O O Sn Sn O O O O Sn Sn O O O O Sn Sn O O O O Sn Sn O O O O Sn Sn O O O O Sn Sn O O O O Sn Sn O O Si Pd Pd Pd Pd Pd Pd Si Si Si Pd Pd Pd Pd Pd Pd Si Si Si Pd Pd Pd Pd Pd Pd Si Si Si Pd Pd Pd Pd Pd Pd Si Si Si Pd Pd Pd Pd Pd Pd Si Si", "substrate_atoms": 84, "positions_from_the_learned_potential_A": [[1.49, 3.85, 6.89], [-3.88, 6.72, 6.89], [0.18, 5.09, 7.76], [-2.56, 7.96, 7.76], [-1.47, 6.24, 8.46], [-0.91, 9.11, 8.46], [1.46, 2.03, 9.64], [0.92, 4.89, 9.64], [-0.03, 3.22, 10.37], [-2.34, 6.09, 10.37], [3.3, 4.43, 11.18], [-0.93, 7.3, 11.19], [-3.3, 5.96, 12.21], [0.92, 3.1, 12.21], [0.0, 1.44, 13.03], [2.38, 4.3, 13.03], [-1.45, 8.37, 13.84], [3.83, 5.51, 13.84], [1.45, 4.17, 14.87], [0.92, 1.31, 14.87], [-0.0, 5.38, 15.68], [-2.38, 8.24, 15.68], [-1.45, 6.58, 16.5], [-0.92, 9.45, 16.5], [1.45, 2.38, 17.53], [0.92, 5.25, 17.53], [-0.0, 3.58, 18.34], [-2.38, 6.45, 18.34], [3.3, 4.79, 19.15], [-0.92, 7.65, 19.15], [-3.28, 6.31, 20.19], [0.94, 3.43, 20.18], [-0.01, 1.74, 20.95], [2.39, 4.64, 20.98], [-1.48, 8.73, 21.9], [-0.94, 5.87, 21.88], [1.39, 4.53, 22.78], [0.89, 1.64, 22.79], [-4.71, 5.73, 23.72], [2.18, 2.87, 23.66], [-1.54, 6.93, 24.44], [3.5, 4.25, 24.57], [1.49, 9.58, 6.89], [0.88, 6.72, 6.89], [0.18, 10.82, 7.76], [2.19, 7.96, 7.76], [3.29, 6.24, 8.46], [-0.91, 3.38, 8.46], [1.46, 7.76, 9.64], [-3.83, 4.89, 9.64], [-0.03, 8.95, 10.37], [2.41, 6.09, 10.37], [-1.45, 4.43, 11.18], [-0.93, 1.57, 11.19], [1.45, 5.96, 12.21], [0.92, 8.83, 12.21], [-0.0, 7.17, 13.03], [-2.38, 4.3, 13.03], [-1.45, 2.64, 13.84], [-0.92, 5.51, 13.84], [-3.3, 4.17, 14.87], [0.92, 7.04, 14.87], [0.0, 11.11, 15.68], [2.38, 8.24, 15.68], [3.3, 6.58, 16.5], [-0.92, 3.71, 16.5], [1.45, 8.11, 17.53], [-3.83, 5.25, 17.53], [-0.0, 9.32, 18.34], [2.38, 6.45, 18.34], [-1.45, 4.79, 19.15], [-0.92, 1.92, 19.15], [1.46, 6.33, 20.22], [0.88, 9.2, 20.22], [-0.03, 7.52, 21.01], [-2.37, 4.67, 20.98], [-1.45, 2.99, 21.7], [3.85, 5.83, 21.85], [-3.32, 4.47, 22.84], [0.86, 7.46, 22.91], [0.05, 5.71, 23.72], [-2.28, 2.82, 23.5], [3.26, 6.97, 24.39], [-0.96, 4.04, 24.38], [0.8, 8.52, 36.31], [-1.54, 8.52, 36.31], [0.5, 2.79, 35.82], [-2.1, 4.27, 35.87], [2.66, 7.03, 35.87], [-0.08, 6.32, 35.33], [-0.09, 10.72, 35.33], [2.1, 4.73, 35.4], [-2.66, 6.58, 35.41], [-1.2, 2.79, 34.15], [1.12, 8.52, 33.93], [-1.68, 8.52, 33.56], [0.65, 4.33, 33.5], [0.65, 1.25, 33.5], [2.67, 6.25, 33.15], [-2.08, 5.05, 33.15], [0.08, 10.44, 32.88], [0.08, 6.6, 32.87], [1.33, 2.79, 31.75], [-1.13, 2.78, 31.71], [0.85, 8.51, 31.24], [3.18, 4.31, 31.19], [-1.58, 6.99, 31.2], [0.43, 0.57, 30.79], [0.43, 5.0, 30.78], [-2.17, 4.69, 30.63], [2.6, 6.61, 30.63], [-0.86, 8.5, 29.42], [1.46, 2.77, 29.26], [-1.34, 2.82, 28.91], [0.98, 10.02, 28.89], [1.02, 7.02, 28.89], [-1.7, 6.21, 28.52], [3.03, 5.03, 28.49], [0.33, 4.7, 28.29], [0.29, 0.88, 28.32], [1.71, 8.55, 27.01], [-0.72, 8.49, 27.04], [1.29, 2.81, 26.38], [-1.22, 4.33, 26.5], [3.52, 7.01, 26.54], [0.88, 6.12, 26.29], [-3.87, 5.23, 26.31], [2.77, 4.67, 26.04], [-2.01, 6.64, 26.02]], "relaxed_positions_A": [[1.49, 3.85, 6.89], [-3.88, 6.72, 6.89], [0.18, 5.09, 7.76], [-2.56, 7.96, 7.76], [-1.47, 6.24, 8.46], [-0.91, 9.11, 8.46], [1.46, 2.03, 9.64], [0.92, 4.89, 9.64], [-0.03, 3.22, 10.37], [-2.34, 6.09, 10.37], [3.3, 4.43, 11.18], [-0.93, 7.3, 11.19], [-3.3, 5.96, 12.21], [0.92, 3.1, 12.21], [0.0, 1.44, 13.03], [2.38, 4.3, 13.03], [-1.45, 8.37, 13.84], [3.83, 5.51, 13.84], [1.45, 4.17, 14.87], [0.92, 1.31, 14.87], [0.0, 5.38, 15.68], [-2.38, 8.24, 15.68], [-1.45, 6.58, 16.5], [-0.92, 9.45, 16.5], [1.45, 2.38, 17.53], [0.92, 5.25, 17.53], [0.0, 3.58, 18.34], [-2.38, 6.45, 18.34], [3.3, 4.79, 19.15], [-0.92, 7.65, 19.15], [-3.3, 6.32, 20.18], [0.94, 3.43, 20.17], [-0.01, 1.77, 20.96], [2.39, 4.66, 20.99], [-1.46, 8.74, 21.87], [-0.94, 5.88, 21.87], [1.39, 4.51, 22.77], [0.91, 1.66, 22.8], [-4.71, 5.75, 23.73], [2.24, 2.87, 23.64], [-1.53, 6.95, 24.44], [3.51, 4.25, 24.55], [1.49, 9.58, 6.89], [0.88, 6.72, 6.89], [0.18, 10.82, 7.76], [2.19, 7.96, 7.76], [3.29, 6.24, 8.46], [-0.91, 3.38, 8.46], [1.46, 7.76, 9.64], [-3.83, 4.89, 9.64], [-0.03, 8.95, 10.37], [2.41, 6.09, 10.37], [-1.45, 4.43, 11.18], [-0.93, 1.57, 11.19], [1.45, 5.96, 12.21], [0.92, 8.83, 12.21], [0.0, 7.17, 13.03], [-2.38, 4.3, 13.03], [-1.45, 2.64, 13.84], [-0.92, 5.51, 13.84], [-3.3, 4.17, 14.87], [0.92, 7.04, 14.87], [0.0, 11.11, 15.68], [2.38, 8.24, 15.68], [3.3, 6.58, 16.5], [-0.92, 3.71, 16.5], [1.45, 8.11, 17.53], [-3.83, 5.25, 17.53], [0.0, 9.32, 18.34], [2.38, 6.45, 18.34], [-1.45, 4.79, 19.15], [-0.92, 1.92, 19.15], [1.46, 6.33, 20.2], [0.9, 9.19, 20.19], [-0.02, 7.52, 21.02], [-2.38, 4.68, 20.99], [-1.46, 2.99, 21.73], [3.83, 5.86, 21.85], [-3.35, 4.49, 22.83], [0.88, 7.43, 22.88], [0.06, 5.7, 23.73], [-2.32, 2.83, 23.54], [3.29, 6.99, 24.4], [-0.99, 4.07, 24.4], [0.83, 8.52, 36.34], [-1.5, 8.52, 36.34], [0.53, 2.79, 35.84], [-2.06, 4.28, 35.9], [2.69, 7.04, 35.9], [-0.05, 6.32, 35.35], [-0.05, 10.72, 35.36], [2.13, 4.73, 35.43], [-2.62, 6.58, 35.43], [-1.17, 2.79, 34.18], [1.15, 8.52, 33.96], [-1.65, 8.52, 33.59], [0.69, 4.33, 33.53], [0.69, 1.25, 33.53], [2.7, 6.25, 33.18], [-2.05, 5.05, 33.17], [0.12, 10.44, 32.9], [0.12, 6.61, 32.9], [1.37, 2.79, 31.78], [-1.09, 2.79, 31.73], [0.88, 8.51, 31.26], [3.21, 4.32, 31.22], [-1.55, 6.99, 31.22], [0.44, 0.59, 30.79], [0.43, 4.99, 30.78], [-2.13, 4.69, 30.66], [2.63, 6.61, 30.66], [-0.81, 8.51, 29.45], [1.5, 2.78, 29.3], [-1.3, 2.83, 28.92], [1.04, 10.03, 28.91], [1.07, 7.02, 28.9], [-1.64, 6.22, 28.54], [3.11, 5.06, 28.52], [0.4, 4.71, 28.29], [0.37, 0.89, 28.31], [1.76, 8.55, 27.01], [-0.69, 8.49, 27.07], [1.29, 2.84, 26.39], [-1.15, 4.34, 26.53], [3.61, 7.01, 26.55], [0.95, 6.13, 26.3], [-3.83, 5.19, 26.31], [2.82, 4.66, 26.06], [-2.01, 6.67, 26.04]], "largest_force_eV_per_A": 0.045}, "notes_on_the_results": {"warnings": ["The Fermi level has reached r²SCAN's own conduction band, whose carriers hold it back, so the barriers are less sure. The edges are read just behind the relaxed atoms."]}, "run_times": ["structure search with the learned potential PET-MAD and D3 (129 atoms): 480 s on 16 vCPUs (AMD EPYC).", "r²SCAN+rVV10 potentials and edges of a bulk crystal in our DFT code (6 atoms): 6 s on 16 vCPUs (Intel Xeon).", "HSE06 band edges of a bulk crystal in our DFT code (6 atoms): 5 s on 16 vCPUs (AMD EPYC).", "r²SCAN+rVV10 relaxation of a slab in our DFT code, 3 runs (45 to 129 atoms): 27 to 290 s each on 16 vCPUs (AMD EPYC).", "r²SCAN+rVV10 single point of a slab in our DFT code, 3 runs (45 to 129 atoms): 51 to 162 s each on 16 vCPUs (AMD EPYC)."]}